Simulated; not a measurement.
{"film": "amorphous Ga–Zn oxide (Ga:Zn = 1:2)", "defect": "one H in an oxygen vacancy", "series": "Single H atoms in oxygen vacancies in amorphous Ga–Zn oxide (Ga:Zn = 1:2), from site to site", "method": "Plane-wave PAW DFT in our DFT code, at the one k-point (¼, ¼, ¼) and at the film's own fixed lattice. r²SCAN found the structures, with the middle of a smooth cutoff at 330 eV in the searches and then at 540 eV. HSE06, DD-PBE0 and HISS are single points at those structures, at 510 eV. DD-PBE0 has 1/ε∞ = 0.302 of exact exchange, by the film's calculated ε∞, and HISS is a double range-separated hybrid. An even number of electrons was relaxed without spin, and then tested for a lower magnetic state in r²SCAN, but in the hybrids only at saddles with a narrow gap. \"HSE06, relaxed\" is no single point, but has each structure converged again in HSE06. At each charge DFT relaxed starting structures about the site, and for a full shell that stayed there a learned potential proposed more. The lowest form at the site was taken, which needn't be the lowest in the cell. Where hops were searched, it then settled, step by step, into any lower minimum that it reaches with its electrons kept, either over less than 0.2 eV or, if that minimum is no hop away, by a way no higher than its lowest hop. Values are for the settled form unless they say otherwise. Only forms with the H on metal were searched, and a hydroxyl beside trapped electrons may lie lower. Further electrons count as the defect's if a metal within 4.2 Å of the H has a good share of them, so their trap may be a new bond beside it. Some starts at −1 moved metals or an O by 1 to 3 Å to make room for one, and how fast such a form arises is unknown. The learned potential followed up only the first round of those starts, and only where that gave a new or lower form. A hop moves an O or H by over 1.5 Å to another site, or changes what an H is bonded to. It keeps any trapped electrons at every minimum and saddle on its way, and in r²SCAN has a barrier back of at least 0.15 eV. Its barrier is r²SCAN's highest saddle over the start, with no zero-point energy or correction for images. Where it has several, those within 0.1 eV of that one were tested too, and some lower ones, as where its prefactor is large. Its rate adds the waiting time over any of them that lengthens the wait by a quarter or more in some method. An untested one may still be the slowest. A rate is along that one way, and counts no time in any minimum but the start. A hop's end may fall further. A single hop may be undone, so these aren't the activation energies of diffusion. Climbing-image nudged elastic bands (NEBs) ran towards the likeliest neighbouring minima. A saddle was sought at each hump, and any that converged was relaxed down both sides, until saddles, or NEBs with no hump, joined the two ends, or a few rounds had run. The lowest hops found are given, with each sort of end in turn. Rates are from harmonic transition-state theory with quantum modes and no thermal expansion, times Skodje and Truhlar's tunnelling factor for a parabolic barrier. A prefactor is one saddle's rate divided by exp(−barrier/kT), so it includes the zero-point energy, which the barrier leaves out. Every method's rate has r²SCAN's prefactor, in which any other mode within 15 cm⁻¹ of zero counts as 15. The modes are the whole cell's, at the lower cutoff. Structures and charges are r²SCAN's. In, Ga and Zn count as bonded to O within 2.65, 2.35 and 2.5 Å, and to H within 2.45, 2.2 and 2.25. A bond to O is broken or made if it passes that by 0.15 Å on both sides. Coordinates are in Å from the O, the vacant site, the H or the middle of two H.", "film's_making": "The film is modelled by 7 cubic, periodic and stoichiometric cells of 156 atoms, with no surface and no hydrogen of their own. A learned potential cooled each from a melt, at 30 K/ps from 1,900 to 700 K, at no pressure. Most compositions were cooled more slowly, but those like this one then tend to crystallise. 1 more of this film's cells was dropped for beginning to crystallise. r²SCAN relaxed the cells to zero pressure, though a cube keeps a shear stress of about 1 GPa, and aged them: it put a vacancy (neutral, and +2) or a proton at each O, or a hydride beside each metal atom, relaxed, undid that and relaxed again, and kept any form that was over 0.04 eV lower with no O–O or metal–metal bond. A wider search can still find lower ones. A sputtered or ALD film isn't made so, and its structure may differ.", "known_errors": "At 34 sites r²SCAN's search was repeated with twice the effort and another seed. Of their 50 lowest barriers, 37 stayed within 0.05 eV. The rest moved by a median of 24%, and three several-fold, mostly as the defect began in another form. At the full cutoff and with opposite finite differences, 12 hops' r²SCAN prefactors moved by 0.08 of a decade (root mean square; 20%), but the harmonic approximation itself wasn't tested. Converged again in cells eight times as large, in r²SCAN at the lower cutoff, 61 barriers moved by 0.10 eV (root mean square; 12% of their mean), and most where the defect rearranges the film widely. Nine more had saddles whose filled level lay over r²SCAN's conduction edge or within 0.3 eV of it, and at least four of those ionised. Even with their electrons kept at the defect, the nine fell by 25% on average (17% in HSE06 at those structures), and two by over 75%. At the same structures, 31 r²SCAN barriers differed in VASP by 0.05 eV (root mean square; 6%). Against the RPA at the same structures, 36 barriers of defects with H were on average 12% lower in r²SCAN, and 7 to 8% in HSE06 and DD-PBE0, while HISS's scattered by 12%. For 24 of bare vacancies, the root mean square difference was 5% in HSE06 and DD-PBE0, 10% in r²SCAN and 14% in HISS.", "lab_check": "We found no measured barrier or rate that is known to be this defect's, so these values are unchecked. Models of films' anneals and transistors' drift that were built on like calculations have missed their tests against measurements.", "cell": {"atoms": "Ga24 Zn48 O84", "side_Å": 12.67, "film's_density_g/cm³": 5.14}, "site": "cell 5, site 116 (Ga2Zn), an O that was chosen at random, apart from its cell's others", "charges": [{"charge": "+1", "start": {"vacant_O_site_in_the_perfect_film": {"its_metals_(and_how_many_O_each_has)": "Ga at 1.86 Å (4 O), Ga at 1.88 Å (5 O), Zn at 1.96 Å (4 O)", "Bader_charge_e": -1.31, "electron's_potential_energy_over_the_mean_at_O_eV": -0.17}, "hydrogen_is": "H on metal", "hydrogen": [{"nearest_O_Å": 2.553, "its_metals": "Ga at 1.73 Å (4 O), Zn at 1.82 Å (3 O)", "Bader_charge_e": -0.48}]}, "search": "36 relaxations at neighbouring places, 25 NEBs and 29 saddles", "hops": [{"hop": "from H on metal to a hydroxyl", "saddles_on_the_way": 2, "H_moves_Å": [2.09], "film's_change": {"furthest_move": "O by 1.40 Å", "move_over_0.5_Å": "8 O, 3 Zn and 2 Ga", "bonds_broken": "2 Ga–O and 4 Zn–O", "bonds_made": "1 Ga–O and 2 Zn–O"}, "saddle": {"its_unstable_mode_moves_most": "H", "hydrogen": [{"nearest_O_Å": 1.364, "next_O_Å": 2.66, "between_those_O_Å": 2.98, "nearest_O's_metals": "Ga at 1.85 Å (4 O), Ga at 1.89 Å (4 O)", "its_metals": "Ga at 1.80 Å (3 O), Zn at 2.08 Å (3 O)", "Bader_charge_e": 0.01}], "atoms_within_3.5_Å_of_the_moving_H_xyz": "H 0.00 0.00 0.00; O 0.24 1.31 0.27; Ga -0.53 -1.09 -1.34; Zn 1.41 -1.36 0.70; Ga 0.93 1.27 1.99; O 2.19 -0.07 -1.51; Ga -1.11 2.62 0.09; O -0.38 -0.03 -2.94; Ga 2.10 1.75 -1.27; O 2.38 0.11 1.87; O -0.34 0.38 3.00; O -2.33 -1.47 -1.53; Ga -0.96 -1.59 2.58; O 0.76 -2.05 2.42; O 0.44 -2.58 -2.02", "imaginary_wavenumber_cm⁻¹": 1174}, "end": {"hydrogen_is": "a hydroxyl", "hydrogen": [{"nearest_O_Å": 0.992, "next_O_Å": 2.87, "between_those_O_Å": 3.12, "nearest_O's_metals": "Ga at 1.89 Å (4 O), Ga at 1.92 Å (4 O)", "Bader_charge_e": 0.52}], "trapped_electrons": {"of_the_highest_filled_level": "Ga with 3 O has 16% (and gains 0.77 e), Zn with 3 O has 13% (and gains 0.37 e)", "closest_of_those_metals": "Ga–Zn at 2.67 Å, against 3.31 in the perfect film"}}, "end_over_the_start_eV": {"r²SCAN": 0.87, "HSE06": 0.81, "DD-PBE0": 0.84, "HISS": 0.93, "HSE06, relaxed": 0.8}, "barrier_eV": {"r²SCAN": 1.32, "HSE06": 1.32, "DD-PBE0": 1.37, "HISS": 1.48, "HSE06, relaxed": 1.32}, "barrier's_range_across_methods": {"eV": 0.16, "percent_of_their_mean": 12}, "zero-point_change_eV": -0.06, "rates": {"100 °C": {"prefactor_THz": 200.0, "log10_of_the_rate_per_second": {"r²SCAN": -3.5, "HSE06": -3.6, "DD-PBE0": -4.2, "HISS": -5.7, "HSE06, relaxed": -3.5}, "range_in_decades": 2.2, "H's_rate_over_D's": 3.1}, "250 °C": {"prefactor_THz": 87.0, "log10_of_the_rate_per_second": {"r²SCAN": 1.2, "HSE06": 1.2, "DD-PBE0": 0.7, "HISS": -0.3, "HSE06, relaxed": 1.2}, "range_in_decades": 1.5, "H's_rate_over_D's": 2.0}, "400 °C": {"prefactor_THz": 63.0, "log10_of_the_rate_per_second": {"r²SCAN": 3.9, "HSE06": 3.9, "DD-PBE0": 3.6, "HISS": 2.7, "HSE06, relaxed": 3.9}, "range_in_decades": 1.2, "H's_rate_over_D's": 1.7}}}, {"hop": "from H on metal to a hydroxyl", "saddles_on_the_way": 2, "H_moves_Å": [2.53], "film's_change": {"furthest_move": "O by 1.45 Å", "move_over_0.5_Å": "2 O and 1 Zn", "bonds_broken": "2 Zn–O", "bonds_made": "4 Zn–O"}, "saddle": {"its_unstable_mode_moves_most": "H", "hydrogen": [{"nearest_O_Å": 1.417, "next_O_Å": 2.72, "between_those_O_Å": 2.87, "nearest_O's_metals": "Ga at 1.91 Å (4 O), Zn at 2.05 Å (4 O), Zn at 2.05 Å (4 O)", "its_metals": "Zn at 1.85 Å (3 O), Ga at 2.10 Å (4 O)", "Bader_charge_e": 0.03}], "atoms_within_3.5_Å_of_the_moving_H_xyz": "H 0.00 0.00 0.00; O 0.20 -1.34 0.40; Zn 0.72 1.50 -0.81; Ga -1.38 1.28 0.94; Zn -1.74 -1.70 -0.15; Zn 0.31 -0.75 2.36; O -2.44 -0.46 1.10; O -0.51 1.03 2.55; O 2.30 0.64 -1.60; Ga 1.30 -2.50 -0.64; O 1.71 2.96 0.34", "imaginary_wavenumber_cm⁻¹": 1232}, "end": {"hydrogen_is": "a hydroxyl", "hydrogen": [{"nearest_O_Å": 0.985, "next_O_Å": 2.82, "between_those_O_Å": 3.55, "nearest_O's_metals": "Ga at 1.95 Å (4 O), Zn at 2.15 Å (4 O), Zn at 2.24 Å (4 O)", "Bader_charge_e": 0.53}], "trapped_electrons": {"of_the_highest_filled_level": "Zn with 3 O has 12% (and gains 0.55 e), Ga with 4 O has 10% (and gains 0.64 e)", "closest_of_those_metals": "Zn–Ga at 2.56 Å, against 2.73 in the perfect film"}}, "end_over_the_start_eV": {"r²SCAN": 0.72, "HSE06": 0.71, "DD-PBE0": 0.73, "HISS": 0.84, "HSE06, relaxed": 0.71}, "barrier_eV": {"r²SCAN": 1.42, "HSE06": 1.5, "DD-PBE0": 1.55, "HISS": 1.7, "HSE06, relaxed": 1.5}, "barrier's_range_across_methods": {"eV": 0.28, "percent_of_their_mean": 18}, "zero-point_change_eV": -0.07, "rates": {"100 °C": {"prefactor_THz": 73.0, "log10_of_the_rate_per_second": {"r²SCAN": -5.3, "HSE06": -6.4, "DD-PBE0": -7.0, "HISS": -9.0, "HSE06, relaxed": -6.3}, "range_in_decades": 3.8, "H's_rate_over_D's": 3.5}, "250 °C": {"prefactor_THz": 26.0, "log10_of_the_rate_per_second": {"r²SCAN": -0.2, "HSE06": -1.0, "DD-PBE0": -1.5, "HISS": -2.9, "HSE06, relaxed": -1.0}, "range_in_decades": 2.7, "H's_rate_over_D's": 2.1}, "400 °C": {"prefactor_THz": 18.0, "log10_of_the_rate_per_second": {"r²SCAN": 2.7, "HSE06": 2.0, "DD-PBE0": 1.7, "HISS": 0.6, "HSE06, relaxed": 2.1}, "range_in_decades": 2.1, "H's_rate_over_D's": 1.8}}}, {"hop": "H moves among the metals", "saddles_on_the_way": 1, "H_moves_Å": [2.69], "film's_change": {"furthest_move": "O by 2.67 Å", "move_over_0.5_Å": "1 O and 2 Zn", "bonds_broken": "3 Zn–O", "bonds_made": "2 Zn–O"}, "saddle": {"its_unstable_mode_moves_most": "H", "hydrogen": [{"nearest_O_Å": 2.303, "its_metals": "Ga at 1.69 Å (3 O), Ga at 1.79 Å (4 O)", "Bader_charge_e": -0.48}], "atoms_within_3.5_Å_of_the_moving_H_xyz": "H 0.00 0.00 0.00; Ga -0.87 -1.45 -0.07; Ga 0.88 1.55 -0.24; O -0.31 1.92 1.23; O 0.70 -2.21 -0.59; O 2.40 0.38 -0.48; O -2.41 -0.54 0.29; Zn 1.70 -1.05 -1.72; O 0.30 1.79 -1.99; Zn 0.30 0.64 2.62; Zn -2.12 1.64 0.51; O 2.03 -0.41 2.69; Zn 3.19 -0.58 1.10", "imaginary_wavenumber_cm⁻¹": 183}, "end": {"hydrogen_is": "H on metal", "hydrogen": [{"nearest_O_Å": 2.521, "its_metals": "Ga at 1.66 Å (4 O), Zn at 1.74 Å (3 O)", "Bader_charge_e": -0.47}]}, "end_over_the_start_eV": {"r²SCAN": -0.44, "HSE06": -0.46, "DD-PBE0": -0.47, "HISS": -0.52}, "barrier_eV": {"r²SCAN": 2.08, "HSE06": 2.18, "DD-PBE0": 2.24, "HISS": 2.34, "HSE06, relaxed": 2.18}, "barrier's_range_across_methods": {"eV": 0.27, "percent_of_their_mean": 12}, "zero-point_change_eV": -0.03, "rates": {"100 °C": {"prefactor_THz": 44.0, "log10_of_the_rate_per_second": {"r²SCAN": -14.4, "HSE06": -15.9, "DD-PBE0": -16.6, "HISS": -18.0, "HSE06, relaxed": -15.8}, "range_in_decades": 3.6, "H's_rate_over_D's": 1.1}, "250 °C": {"prefactor_THz": 45.0, "log10_of_the_rate_per_second": {"r²SCAN": -6.4, "HSE06": -7.4, "DD-PBE0": -7.9, "HISS": -8.9, "HSE06, relaxed": -7.3}, "range_in_decades": 2.6, "H's_rate_over_D's": 1.1}, "400 °C": {"prefactor_THz": 46.0, "log10_of_the_rate_per_second": {"r²SCAN": -1.9, "HSE06": -2.7, "DD-PBE0": -3.1, "HISS": -3.9, "HSE06, relaxed": -2.6}, "range_in_decades": 2.0, "H's_rate_over_D's": 1.1}}, "notes": ["At the end, relaxing in HSE06 led to another structure, with a move of 0.5 Å, so that has no value."]}]}], "note_on_the_runs": "A run of rough relaxations has up to four, with the time of all and the steps of the longest.", "run_times": ["rough r²SCAN relaxations of a search, in our DFT code, 9 runs (156 atoms): 450 to 1,253 s each on 4 vCPUs (AMD EPYC, Intel Xeon).", "rough r²SCAN bands, with their saddles and descents, in our DFT code, 25 runs (156 atoms): 253 to 7,154 s each on 4 vCPUs (AMD EPYC, Intel Xeon).", "r²SCAN saddle search and single point, in our DFT code, 3 runs (156 atoms): 278 to 469 s each on 8 vCPUs (Intel Xeon).", "single points in HSE06, DD-PBE0, HISS, with the search for lower states, in our DFT code, 6 runs (156 atoms): 39 to 46 s each on one H100.", "HSE06 saddle search and single point, in our DFT code, 3 runs (156 atoms): 24 to 31 s each on one H100.", "r²SCAN relaxation and single point, in our DFT code, 3 runs (156 atoms): 149 to 533 s each on 8 vCPUs (AMD EPYC, Intel Xeon).", "HSE06 relaxation and single point, in our DFT code, 3 runs (156 atoms): 21 to 35 s each on one H100.", "the whole cell's rough r²SCAN force constants, by finite differences, in our DFT code, 4 runs (156 atoms): 149 to 191 s each on one H100."]}